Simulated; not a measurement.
{"material": "I-42d MgGeAs₂(100) on P6₃mc ZnO(10-10)", "family": "junctions of semiconductors and insulators", "design": {"substrate": "ZnO", "film": "MgGeAs2", "fit": 1}, "method": "One abrupt interface between two stoichiometric slabs in vacuum, at 0 K, with the film strained to the substrate. Indices are on the axes of each space group's standard setting. Each crystal was relaxed beforehand in r²SCAN+rVV10 in VASP. The learned potential PET-MAD ranked its faces and endings, and with D3 chose the arrangement, and but for magnetic metals and some other magnets set the film's thinning and inner displacements and each slab's far face, which DFT holds as they are. r²SCAN+rVV10 in our DFT code (PAW, 480 eV, dipole correction) relaxed up to 6 Å on each side of the interface, and the same atoms of each slab alone, for up to three pairs of endings. The values are those of the pair with the highest work of separation less the cost of its two cuts, which is the potential's less what the bare slabs gain in DFT. Band edges are those of the unstrained bulk crystals in HSE06, plus any spin–orbit shift from r²SCAN in VASP, lined up by the atoms' potentials in each slab's middle, and followed to the interface along any field there.", "check_against_measurements": {"summary": "The valence offsets were compared with published measurements on 103 pairs, whatever face was measured, and the conduction offsets on 40, many of them derived from measured gaps. They were 0.91 and 0.93 eV off (root mean square). Half of the valence offsets were within 0.38 eV, but 19 missed by over 1 eV, and the worst by 3.9 eV. Sorted afterwards, those with a face that is said to be made neutral by a partly filled plane, or with a warning of a field, did no better than predicting no change, and those with a gap of over 6 eV were about 1.2 eV off. The work and the dipole are unchecked. About a fifth of the library was added after this comparison: most of its magnets, ordered alloys and semimetals, every crystal of over 24 atoms, and those with Pr, Nd or a noble gas.", "properties": {"valence offset": {"bar": "missed, with a mean error in a change of 0.92 eV, against a bar of 0.35 and 1.76 for predicting no change", "least_change_taken_as_resolved": "0.95 eV"}, "conduction offset": {"bar": "missed, with a mean error in a change of 0.70 eV, against a bar of 0.35 and 1.42 for predicting no change", "least_change_taken_as_resolved": "0.95 eV"}}}, "warnings": ["Nothing tests how far the two crystals would react in time, or whether this interface could be grown. Other faces, endings or oxygen contents can give very different values."], "caution": "Some of these results are doubtful; see the notes after them.", "substrate": {"formula": "ZnO", "space_group": "P6_3mc", "lattice_lengths_A": [3.232, 3.232, 5.202], "face": "(10-10)", "cells_in_the_ending": 1, "outer_planes_before_relaxing": "ZnO, ZnO at 0.9 Å, ZnO at 2.8 Å", "on_the_relaxed_bare_face": "each element's outermost atom lies at a depth of 0.0 Å for O and 0.3 Å for Zn", "hse06_gap_eV": 2.52, "r2scan_rvv10_gap_without_spin_orbit_coupling_eV": 1.19, "spin_orbit_coupling_included": true, "bare_ionisation_energy_eV": 7.07, "bare_electron_affinity_eV": 4.55}, "film": {"formula": "MgGeAs2", "space_group": "I-42d", "lattice_lengths_A": [5.944, 5.944, 11.071], "face": "(100)", "cells_in_the_ending": 1, "outer_planes_before_relaxing": "As₂, Mg₂Ge₂ at 1.5 Å, As₄ at 3.0 Å (the cut goes through a plane of As₄, and leaves it partly filled, with As₂)", "on_the_relaxed_bare_face": "each element's outermost atom lies at a depth of 0.0 Å for As, 1.4 Å for Ge and 1.6 Å for Mg", "note": "The lattice lengths are the unstrained crystal's, and the bare levels the strained film's.", "hse06_gap_eV": 1.51, "r2scan_rvv10_gap_without_spin_orbit_coupling_eV": 1.25, "spin_orbit_coupling_included": true, "bare_ionisation_energy_eV": 5.28, "bare_electron_affinity_eV": 3.77}, "fit": "1 cell of MgGeAs₂(100) on 4 of ZnO(10-10), with [010] along [1-21-3], in 67.3 Å² and 192 atoms; the film is strained by +4.9% and −2.5% in the plane and −1.3% along its normal", "values": {"valence_offset_eV": 2.45, "conduction_offset_eV": 1.44, "work_of_separation_J_per_m2": 1.32, "shortest_distance_across_A": 1.94, "interface_dipole_eV": 0.65, "alignment": "staggered (type II), with the lower conduction edge in ZnO and the higher valence edge in MgGeAs₂"}, "standard_errors": {"valence_offset_eV": 0.2, "conduction_offset_eV": 0.2, "interface_dipole_eV": 0.2}, "definitions": {"valence_offset_eV": "The film's valence edge less the substrate's.", "conduction_offset_eV": "The film's conduction edge less the substrate's.", "work_of_separation_J_per_m2": "The energy to part the interface into two relaxed slabs, with the film still strained.", "shortest_distance_across_A": "The shortest distance between an atom of the substrate and one of the film.", "interface_dipole_eV": "How far joining raises the film's levels against the substrate's, from where a common vacuum level puts them.", "standard_errors": "Rough allowances for tied endings, a field in a slab, charge in r²SCAN's bands or a semimetal's gap on the k-mesh. They aren't statistical, and leave out the method's own error."}, "search": ["the learned potential PET-MAD, with D3's dispersion, relaxed 32 placings of 2 pairs of endings, and has a work of separation of 1.39 J/m² for this one", "ZnO ends, before relaxing and in one cell of its face, in ZnO, ZnO at 0.9 Å, ZnO at 2.8 Å", "MgGeAs₂ ends, before relaxing and in one cell of its face, in As₂, Mg₂Ge₂ at 1.5 Å, As₄ at 3.0 Å (the cut goes through a plane of As₄, and leaves it partly filled, with As₂)"], "other_endings": ["in the same DFT with MgGeAs₂ ending in MgGe, As₄ at 1.5 Å, Mg₂Ge₂ at 3.0 Å (the cut goes through a plane of Mg₂Ge₂, and leaves it partly filled, with MgGe), which ranks 0.05 J/m² behind: valence offset +2.09 eV, conduction offset +1.09 eV, dipole −0.31 eV and work of separation 1.32 J/m², with a bare ionisation energy of 4.67 eV for MgGeAs₂ and Ge–O nearest across (its joined cell's furthest atom, of Ge, moved 1.89 Å; less sure, for charge in r²SCAN's own bands, a rearranged joined cell and a rearranged bare slab)"], "bonding": "shortest distance across 1.94 Å (As–O, the film's atom first); contacts within 1.17 times their covalent radii and 0.7 Å of both atoms' shortest: As–O 1.5 per nm² at 1.94 Å, Mg–O 4.5 per nm² at 2.02–2.08 Å, As–Zn 3.0 per nm² at 2.36–2.42 Å, Ge–Zn 1.5 per nm² at 2.46 Å, Mg–Zn 1.5 per nm² at 2.69 Å", "structure": {"cell_A": [[3.232, 5.202, 0.0], [-9.696, 5.202, 0.0], [0.0, 0.0, 60.48]], "symbols": "Zn O Zn O Zn O Zn O Zn O Zn O Zn O Zn O Zn O Zn O Zn O Zn O Zn O Zn O Zn O Zn O Zn O Zn O Zn O Zn O Zn O Zn O Zn O Zn O Zn O Zn O Zn O Zn O Zn O Zn O Zn O Zn O Zn O Zn O Zn O Zn O Zn O Zn O Zn O Zn O Zn O Zn O Zn O Zn O Zn O Zn O Zn O Zn O Zn O Zn O Zn O Zn O Zn O Zn O Zn O Zn O Zn O Zn O Zn O Zn O Zn O Zn O Zn O Zn O As As Mg Mg Ge Ge As As As As Mg Mg Ge Ge As As As As Mg Mg Ge Ge As As As As Mg Mg Ge Ge As As As As Mg Mg Ge Ge As As As As Mg Mg Ge Ge As As As As Mg Mg Ge Ge As As As As Mg Mg Ge Ge As As", "substrate_atoms": 128, "positions_from_the_learned_potential_A": [[-4.86, 5.03, 8.15], [-4.85, 8.42, 7.83], [-3.23, 7.81, 8.63], [-3.24, 5.85, 8.76], [-3.23, 5.19, 10.66], [-3.23, 8.44, 10.59], [-4.85, 7.83, 11.5], [-4.85, 5.85, 11.54], [-4.85, 5.2, 13.39], [-4.85, 8.43, 13.39], [-3.23, 7.8, 14.32], [-3.23, 5.83, 14.32], [-3.23, 5.2, 16.19], [-3.23, 8.43, 16.19], [-4.85, 7.8, 17.12], [-4.85, 5.83, 17.12], [-4.85, 5.2, 18.99], [-4.85, 8.43, 18.99], [-3.23, 7.8, 19.92], [-3.23, 5.83, 19.92], [-3.23, 5.2, 21.79], [-3.23, 8.43, 21.79], [-4.85, 7.8, 22.72], [-4.85, 5.83, 22.72], [-4.86, 5.17, 24.53], [-4.84, 8.45, 24.58], [-6.44, 7.85, 25.51], [-6.48, 5.88, 25.42], [-3.4, 5.14, 27.38], [-3.28, 8.32, 27.32], [-4.85, 7.77, 28.38], [-5.02, 5.79, 28.28], [-1.62, 5.03, 8.15], [-4.85, 3.22, 7.83], [-3.23, 2.61, 8.63], [-0.01, 5.85, 8.76], [-0.0, 5.19, 10.66], [-3.23, 3.23, 10.59], [-4.85, 2.62, 11.5], [-1.62, 5.85, 11.54], [-1.62, 5.2, 13.39], [-4.85, 3.23, 13.39], [-3.23, 2.6, 14.32], [-0.0, 5.83, 14.32], [-0.0, 5.2, 16.19], [-3.23, 3.23, 16.19], [-4.85, 2.6, 17.12], [-1.62, 5.83, 17.12], [-1.62, 5.2, 18.99], [-4.85, 3.23, 18.99], [-3.23, 2.6, 19.92], [-0.0, 5.83, 19.92], [-0.0, 5.2, 21.79], [-3.23, 3.23, 21.79], [-4.85, 2.6, 22.72], [-1.62, 5.83, 22.72], [-1.6, 5.19, 24.58], [-4.86, 3.2, 24.6], [-3.25, 7.71, 25.44], [-3.25, 5.75, 25.52], [0.18, 5.22, 27.35], [-3.27, 3.16, 27.36], [-1.64, 7.75, 28.31], [-1.63, 5.73, 28.16], [-8.09, 5.03, 8.15], [1.61, 3.22, 7.83], [-6.47, 7.81, 8.63], [-6.47, 5.85, 8.76], [-6.47, 5.19, 10.66], [-6.47, 8.44, 10.59], [1.62, 2.62, 11.5], [-8.08, 5.85, 11.54], [-8.08, 5.2, 13.39], [1.62, 3.23, 13.39], [-6.46, 7.8, 14.32], [-6.46, 5.83, 14.32], [-6.46, 5.2, 16.19], [-6.46, 8.43, 16.19], [1.62, 2.6, 17.12], [-8.08, 5.83, 17.12], [-8.08, 5.2, 18.99], [1.62, 3.23, 18.99], [-6.46, 7.8, 19.92], [-6.46, 5.83, 19.92], [-6.46, 5.2, 21.79], [-6.46, 8.43, 21.79], [1.62, 2.6, 22.72], [-8.08, 5.83, 22.72], [-8.13, 5.22, 24.57], [1.63, 3.23, 24.6], [0.0, 2.58, 25.48], [0.0, 0.61, 25.66], [-6.48, 5.05, 27.13], [-6.44, 8.49, 27.42], [-8.03, 7.63, 28.02], [-7.87, 5.78, 28.41], [1.61, 5.03, 8.15], [-1.62, 3.22, 7.83], [-0.0, 2.61, 8.63], [-0.01, 0.64, 8.76], [-6.47, 10.4, 10.66], [-0.0, 3.23, 10.59], [-1.62, 2.62, 11.5], [1.61, 5.85, 11.54], [1.62, 5.2, 13.39], [-1.62, 3.23, 13.39], [-0.0, 2.6, 14.32], [-0.0, 0.63, 14.32], [-0.0, 0.0, 16.19], [-0.0, 3.23, 16.19], [-1.62, 2.6, 17.12], [1.62, 5.83, 17.12], [1.62, 5.2, 18.99], [-1.62, 3.23, 18.99], [-0.0, 2.6, 19.92], [-0.0, 0.63, 19.92], [-0.0, 0.0, 21.79], [-0.0, 3.23, 21.79], [-1.62, 2.6, 22.72], [1.62, 5.83, 22.72], [1.66, 5.21, 24.58], [-1.61, 3.21, 24.6], [-3.23, 2.59, 25.48], [0.03, 5.81, 25.52], [-9.66, 5.25, 27.6], [0.07, 3.22, 27.37], [-1.61, 2.72, 28.38], [1.62, 5.93, 28.55], [-7.16, 7.92, 52.65], [0.19, 1.92, 52.46], [-1.22, 6.35, 50.59], [-6.01, 6.45, 50.83], [-6.72, 9.93, 51.09], [-0.67, 3.76, 51.05], [1.21, 4.16, 49.48], [-2.63, 2.83, 49.75], [-7.84, 4.98, 49.77], [-3.66, 6.53, 49.57], [-8.11, 7.13, 48.15], [0.73, 6.1, 47.96], [-3.31, 4.55, 48.18], [-4.05, 8.5, 48.14], [-5.29, 3.93, 46.84], [-5.99, 7.97, 46.71], [-1.36, 5.1, 46.71], [-0.44, 1.33, 46.57], [-1.64, 7.18, 45.17], [-5.71, 5.88, 45.17], [-6.52, 9.78, 45.2], [-0.83, 3.29, 45.2], [1.17, 3.93, 43.91], [-2.76, 2.76, 43.77], [-7.82, 5.1, 43.78], [-3.67, 6.54, 43.63], [-8.1, 7.18, 42.24], [0.76, 5.88, 42.24], [-3.29, 4.58, 42.27], [-4.06, 8.49, 42.27], [-5.29, 3.93, 40.97], [-5.99, 7.97, 40.84], [-1.36, 5.1, 40.84], [-0.44, 1.33, 40.7], [-1.64, 7.18, 39.31], [-5.71, 5.88, 39.3], [-6.52, 9.78, 39.33], [-0.83, 3.29, 39.33], [1.17, 3.93, 38.04], [-2.76, 2.76, 37.9], [-7.82, 5.1, 37.91], [-3.67, 6.54, 37.76], [-8.1, 7.18, 36.37], [0.76, 5.88, 36.37], [-3.29, 4.58, 36.4], [-4.06, 8.49, 36.4], [-5.29, 3.93, 35.1], [-5.99, 7.97, 34.97], [-1.36, 5.1, 34.97], [-0.44, 1.33, 34.83], [-1.67, 7.19, 33.32], [-6.33, 5.76, 33.53], [-6.61, 9.77, 33.48], [-0.65, 3.3, 33.48], [1.35, 3.62, 32.09], [-2.52, 2.63, 32.15], [-8.27, 5.23, 31.77], [-4.14, 6.48, 32.43], [-6.34, 5.49, 29.76], [1.08, 5.72, 30.49], [-3.44, 4.62, 31.07], [-4.55, 8.26, 30.77], [-5.26, 3.06, 30.58], [-1.43, 4.69, 29.76]], "relaxed_positions_A": [[-4.86, 5.03, 8.15], [-4.85, 8.42, 7.83], [-3.23, 7.81, 8.63], [-3.24, 5.85, 8.76], [-3.23, 5.19, 10.66], [-3.23, 8.44, 10.59], [-4.85, 7.83, 11.5], [-4.85, 5.85, 11.54], [-4.85, 5.2, 13.39], [-4.85, 8.43, 13.39], [-3.23, 7.8, 14.32], [-3.23, 5.83, 14.32], [-3.23, 5.2, 16.19], [-3.23, 8.43, 16.19], [-4.85, 7.8, 17.12], [-4.85, 5.83, 17.12], [-4.85, 5.2, 18.99], [-4.85, 8.43, 18.99], [-3.23, 7.8, 19.92], [-3.23, 5.83, 19.92], [-3.23, 5.2, 21.79], [-3.23, 8.43, 21.79], [-4.85, 7.8, 22.72], [-4.85, 5.83, 22.72], [-4.86, 5.17, 24.55], [-4.84, 8.46, 24.57], [-6.43, 7.87, 25.53], [-6.48, 5.89, 25.42], [-3.4, 5.14, 27.4], [-3.3, 8.33, 27.31], [-4.85, 7.77, 28.42], [-5.02, 5.79, 28.26], [-1.62, 5.03, 8.15], [-4.85, 3.22, 7.83], [-3.23, 2.61, 8.63], [-0.01, 5.85, 8.76], [-0.0, 5.19, 10.66], [-3.23, 3.23, 10.59], [-4.85, 2.62, 11.5], [-1.62, 5.85, 11.54], [-1.62, 5.2, 13.39], [-4.85, 3.23, 13.39], [-3.23, 2.6, 14.32], [0.0, 5.83, 14.32], [0.0, 5.2, 16.19], [-3.23, 3.23, 16.19], [-4.85, 2.6, 17.12], [-1.62, 5.83, 17.12], [-1.62, 5.2, 18.99], [-4.85, 3.23, 18.99], [-3.23, 2.6, 19.92], [0.0, 5.83, 19.92], [0.0, 5.2, 21.79], [-3.23, 3.23, 21.79], [-4.85, 2.6, 22.72], [-1.62, 5.83, 22.72], [-1.6, 5.19, 24.59], [-4.87, 3.2, 24.58], [-3.26, 7.71, 25.46], [-3.25, 5.75, 25.51], [0.15, 5.24, 27.36], [-3.27, 3.16, 27.34], [-1.65, 7.77, 28.31], [-1.64, 5.75, 28.14], [-8.09, 5.03, 8.15], [1.61, 3.22, 7.83], [-6.47, 7.81, 8.63], [-6.47, 5.85, 8.76], [-6.47, 5.19, 10.66], [-6.47, 8.44, 10.59], [1.62, 2.62, 11.5], [-8.08, 5.85, 11.54], [-8.08, 5.2, 13.39], [1.62, 3.23, 13.39], [-6.46, 7.8, 14.32], [-6.46, 5.83, 14.32], [-6.46, 5.2, 16.19], [-6.46, 8.43, 16.19], [1.62, 2.6, 17.12], [-8.08, 5.83, 17.12], [-8.08, 5.2, 18.99], [1.62, 3.23, 18.99], [-6.46, 7.8, 19.92], [-6.46, 5.83, 19.92], [-6.46, 5.2, 21.79], [-6.46, 8.43, 21.79], [1.62, 2.6, 22.72], [-8.08, 5.83, 22.72], [-8.13, 5.23, 24.58], [1.63, 3.23, 24.59], [-0.0, 2.59, 25.49], [0.0, 0.61, 25.66], [-6.48, 5.06, 27.14], [-6.43, 8.51, 27.42], [-8.03, 7.67, 28.03], [-7.87, 5.82, 28.4], [1.61, 5.03, 8.15], [-1.62, 3.22, 7.83], [-0.0, 2.61, 8.63], [-0.01, 0.64, 8.76], [-6.47, 10.4, 10.66], [-0.0, 3.23, 10.59], [-1.62, 2.62, 11.5], [1.61, 5.85, 11.54], [1.62, 5.2, 13.39], [-1.62, 3.23, 13.39], [0.0, 2.6, 14.32], [0.0, 0.63, 14.32], [0.0, 0.0, 16.19], [0.0, 3.23, 16.19], [-1.62, 2.6, 17.12], [1.62, 5.83, 17.12], [1.62, 5.2, 18.99], [-1.62, 3.23, 18.99], [0.0, 2.6, 19.92], [0.0, 0.63, 19.92], [0.0, 0.0, 21.79], [0.0, 3.23, 21.79], [-1.62, 2.6, 22.72], [1.62, 5.83, 22.72], [1.67, 5.21, 24.59], [-1.61, 3.22, 24.58], [-3.24, 2.59, 25.49], [0.03, 5.81, 25.51], [-9.65, 5.27, 27.64], [0.07, 3.24, 27.36], [-1.62, 2.72, 28.4], [1.61, 5.93, 28.55], [-7.16, 7.94, 52.69], [0.19, 1.94, 52.5], [-1.22, 6.38, 50.63], [-6.0, 6.47, 50.87], [-6.72, 9.96, 51.13], [-0.67, 3.79, 51.09], [1.22, 4.18, 49.52], [-2.63, 2.86, 49.79], [-7.84, 5.0, 49.81], [-3.66, 6.55, 49.61], [-8.1, 7.15, 48.19], [0.73, 6.13, 48.0], [-3.31, 4.57, 48.22], [-4.05, 8.52, 48.18], [-5.29, 3.96, 46.88], [-5.99, 7.99, 46.75], [-1.35, 5.13, 46.75], [-0.44, 1.36, 46.61], [-1.63, 7.21, 45.21], [-5.7, 5.91, 45.21], [-6.52, 9.8, 45.24], [-0.83, 3.31, 45.24], [1.18, 3.96, 43.95], [-2.76, 2.79, 43.81], [-7.82, 5.13, 43.82], [-3.67, 6.56, 43.67], [-8.1, 7.21, 42.28], [0.76, 5.91, 42.28], [-3.28, 4.6, 42.31], [-4.06, 8.52, 42.31], [-5.29, 3.96, 41.01], [-5.99, 7.99, 40.88], [-1.35, 5.13, 40.88], [-0.44, 1.36, 40.74], [-1.63, 7.21, 39.35], [-5.7, 5.91, 39.34], [-6.52, 9.8, 39.37], [-0.83, 3.31, 39.37], [1.18, 3.96, 38.08], [-2.76, 2.79, 37.94], [-7.82, 5.13, 37.95], [-3.67, 6.56, 37.8], [-8.1, 7.21, 36.41], [0.76, 5.91, 36.41], [-3.28, 4.6, 36.44], [-4.06, 8.52, 36.44], [-5.29, 3.96, 35.14], [-5.99, 7.99, 35.01], [-1.35, 5.13, 35.01], [-0.44, 1.36, 34.87], [-1.66, 7.22, 33.37], [-6.34, 5.78, 33.57], [-6.62, 9.8, 33.52], [-0.66, 3.32, 33.51], [1.36, 3.61, 32.14], [-2.52, 2.63, 32.16], [-8.25, 5.24, 31.79], [-4.12, 6.49, 32.48], [-6.34, 5.54, 29.78], [1.11, 5.71, 30.52], [-3.45, 4.63, 31.1], [-4.56, 8.24, 30.82], [-5.25, 3.05, 30.59], [-1.43, 4.71, 29.77]], "largest_force_eV_per_A": 0.013}, "notes_on_the_results": {"known_limit": "Our DFT code often warns that a k-mesh, which is shifted off Γ, lacks the crystal's symmetry. For 107 bulk crystals with that warning, the HSE06 gaps were within 0.1 eV of VASP's. Its effect on the slabs is untested. ", "warnings": ["The slab of MgGeAs₂ carries a field, by which its levels are put 0.17 eV higher at the interface than in its middle. The values are less sure for that.", "MgGeAs₂'s bare levels, and so the dipole, are those of its partly filled plane, and may be far from a real surface's. So may the line-up, where the crystals hardly bond.", "In r²SCAN's narrower gaps the two crystals' bands overlap, so charge that passes between them may make the offsets too small.", "The joined cell has rearranged, moving an atom of Mg in MgGeAs₂ by 2.5 Å, and another search could end elsewhere."]}, "run_times": ["structure search with the learned potential PET-MAD and D3 (192 atoms): 371 s on 16 vCPUs (Intel Xeon).", "r²SCAN+rVV10 potentials and edges of a bulk crystal in our DFT code, 2 runs (4 to 8 atoms): 4 to 6 s each on 16 vCPUs (AMD EPYC).", "HSE06 band edges of a bulk crystal in our DFT code, 2 runs (4 to 8 atoms): 13 to 21 s each on 16 vCPUs (AMD EPYC, Intel Xeon).", "r²SCAN+rVV10 relaxation of a slab in our DFT code, 5 runs (64 to 192 atoms): 64 to 660 s each on 16 vCPUs (AMD EPYC, Intel Xeon).", "r²SCAN+rVV10 single point of a slab in our DFT code, 5 runs (64 to 192 atoms): 34 to 262 s each on 16 vCPUs (AMD EPYC)."]}